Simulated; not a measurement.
{"formula": "La3InSn6", "space_group": "Cmmm", "property": "orbital make-up of the electronic states", "method": {"name": "r²SCAN, with Löwdin's projections of the states", "program": "our DFT code", "known_error": "In our tests on 61 crystals, our DFT code and VASP agreed within 0.05 eV on a centre and 1 point on a share nine times in ten, but another choice of orbitals often changes a share by 10 to 60% of itself, and typically moves a centre by 0.1 eV, or by 0.3 for an early metal's d and 0.7 for a metal's p."}, "notes": ["Our DFT code projects the states on free atoms' orbitals, made orthogonal by Löwdin's method, and our own script averages over energy, so counts and shares are approximate.", "A shell's centre is the mean energy of the middle 80% of its filled states, over all its element's atoms, and its marks are the means around their 10% and 90% points. Its count includes its share of the bonds, so a formally empty shell has one too.", "Energies are from the Fermi level, and states are counted down to −12 eV, or −17 for La 5d, In 5s, In 5p, Sn 5s and Sn 5p. A shell may have gaps between its marks, so its centre is a mean and needn't be a level. Weight in a distant band can pull a mark far out, and the centre too.", "Densities of states are of both spins, and are converged to about 5%, except beside narrow peaks and in dips. Those at the Fermi level are averaged over about 0.1 eV, so beside a steep edge they take in its tail.", "The rest of the states lies in shells that aren't named, such as most elements' outer s, or in no orbital, as between the atoms. Most metals' empty p shells aren't projected on, so their neighbours' counts and shares take in part of that weight.", "The d shell of La is wide enough to take in part of the neighbours' states, so its weight in the filled states and at the Fermi level can be too high.", "The f shell of La is empty in the free atom, so its count is mixed in from other states, and its weight in the filled states and at the Fermi level depends much on the projection.", "These states are calculated without spin–orbit coupling, which would split In 5p and Sn 5p."], "structure": {"cell": {"a": 4.604, "b": 26.532, "c": 4.712}, "sites": [["La", "2a", 0, 0, 0], ["La", "4i", 0, 0.182, 0], ["In", "2c", 0.5, 0, 0.5], ["Sn", "4i", 0, 0.4082, 0], ["Sn", "4j", 0, 0.0921, 0.5], ["Sn", "4j", 0, 0.2863, 0.5]], "relaxed_in": "r²SCAN", "starting_structure": "a guess, made by putting other elements into another crystal's structure, and relaxing or resizing it with learned potentials"}, "values": {"filled_shells": {"La 5d": {"electrons_per_atom": 2.3, "centre_eV": -2.29, "lower_mark_eV": -6.8, "upper_mark_eV": -0.5}, "La 4f": {"electrons_per_atom": 0.2, "centre_eV": -1.2, "lower_mark_eV": -4.4, "upper_mark_eV": -0.1}, "In 5s": {"electrons_per_atom": 1.2, "centre_eV": -5.12, "lower_mark_eV": -8.0, "upper_mark_eV": -1.6}, "In 5p": {"electrons_per_atom": 1.7, "centre_eV": -3.02, "lower_mark_eV": -8.2, "upper_mark_eV": -0.8}, "Sn 5s": {"electrons_per_atom": 1.4, "centre_eV": -6.99, "lower_mark_eV": -8.9, "upper_mark_eV": -3.4}, "Sn 5p": {"electrons_per_atom": 2.5, "centre_eV": -2.21, "lower_mark_eV": -6.0, "upper_mark_eV": -0.6}}, "states_at_the_fermi_level_per_eV_per_atom": 0.49, "mean_states_per_eV_per_atom_in_ranges_from_the_fermi_level": {"−1.5 to 0 eV": 0.62, "−0.3 to 0 eV": 0.5, "0 to 0.3 eV": 0.52, "0 to 1.5 eV": 0.54}, "shares_at_the_fermi_level_percent": {"Sn 5p": 51, "La 5d": 25, "La 4f": 8, "Sn 5s": 6, "In 5p": 4, "In 5s": 4, "the rest": 3}, "states_at_the_fermi_level_per_eV_per_atom_of_its_element": {"La 5d": 0.42, "La 4f": 0.12, "In 5s": 0.18, "In 5p": 0.19, "Sn 5s": 0.046, "Sn 5p": 0.42}}, "ground_state": {"method": "r²SCAN", "program": "our DFT code", "energy_above_hull_meV_per_atom": 8, "magnetic_order": "none"}, "notes_on_the_results": {"notes": ["Within 1.5 eV of the Fermi level the density of states, per eV and atom and averaged over about 0.1 eV, is highest (0.93) at the lower end of that range. Within 1.5 eV of the Fermi level it is lowest (0.40) at +0.35 eV."]}, "run_times": {"this_property": ["Our DFT code, r²SCAN single point with density of states (10 atoms, 8×8×8 k-mesh, 3,150-point k-mesh for the density of states): 71 s on 16 vCPUs (AMD EPYC)."]}}